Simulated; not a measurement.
{"formula": "Ag2ZrF6", "space_group": "C2/c", "property": "effective masses", "method": {"name": "r²SCAN without spin–orbit coupling or phonons, as the bare bands' conductivity masses, averaged over each edge's carriers at 300 K", "program": "The DFT code and BoltzTraP2 26.3.1", "known_error": "We have no test on bands as narrow as its holes', whose masses depend strongly on the functional, and whose real carriers often hop as small polarons, while in our tests the electrons' masses of 12 semiconductors were 8% off HSE06's."}, "notes": ["A carrier's mass is the harmonic mean over directions.", "The distance to the next band is the least at one k-point, among the states within 0.1 eV of the edge.", "Values are capped at 50 mₑ. A heavier mass is only rough, and the interpolation's noise can make it far too light.", "Coordinates of k are in the reciprocal axes of the conventional cell.", "The remaining notes are on the crystal's structure and ground state.", "r²SCAN puts Cu's and Ag's filled d levels too high, so such a compound's gap is typically 1 to 2 eV too narrow, and can close."], "caution": "The crystal's structure or ground state is in some doubt; see the notes after the results.", "structure": {"cell": {"a": 6.363, "b": 10.996, "c": 6.768, "beta": 94.29}, "sites": [["Ag", "8f", 0.0105, 0.1618, 0.0085], ["Zr", "4e", 0, 0.5489, 0.25], ["F", "8f", 0.0436, 0.3969, 0.0535], ["F", "8f", 0.1964, 0.2995, 0.7255], ["F", "8f", 0.1986, 0.0118, 0.6766]], "relaxed_in": "r²SCAN", "starting_structure": "a guess, made by putting other elements into another crystal's structure, and relaxing or resizing it with learned potentials"}, "values": {"electron_mass_mₑ": 0.6, "electron_masses_by_direction_mₑ": {"at 11° from [101]": 0.55, "along b": 0.57, "at 7° from [10−1]": 0.71}, "electron_density_of_states_mass_mₑ": 0.6, "effective_density_of_conduction_states_at_300_K_per_cm3": 1.2e+19, "conduction_bottom_at": "Γ", "distance_to_the_next_conduction_band_eV": 1.44, "hole_mass_mₑ": 8.1, "hole_masses_by_direction_mₑ": {"at 4° from [101]": 4.8, "along b": 6.6, "along [10−1]": "over 50"}, "hole_density_of_states_mass_mₑ": 11, "effective_density_of_valence_states_at_300_K_per_cm3": 9.5e+20, "valence_top_at": "zone-boundary point k = (0, 1, 0)", "distance_to_the_next_valence_band_eV": 0.0}, "ground_state": {"method": "r²SCAN", "program": "dft", "energy_above_hull_meV_per_atom": 0, "magnetic_order": "none"}, "notes_on_the_results": {"notes": ["Holes, whose edge lies at the zone-boundary point k = (0, 1, 0): 4.82 mₑ at 4° from [101], 6.64 along b and 77 along [10−1], with a harmonic mean of 8.08. Their density-of-states mass, with all bands and valleys, is 11.3 mₑ. At the edge's own wavevector, the next band lies 0.12 eV lower. Among the states within 0.1 eV of the edge, that vertical distance falls to zero.", "The remaining notes are on the crystal's structure and ground state.", "Learned potentials relaxed some other structures of this formula and put them higher, and DFT didn't calculate them, so one may still be lower."]}, "run_times": {"this_property": ["r²SCAN single point with band energies, 5 runs (18 atoms, 45 k-points): from 12 s (bands at 72 k-points) to 24 s (bands at 320 k-points) on 16 vCPUs (AMD EPYC), summing to 97 s.", "BoltzTraP2, band interpolation and Boltzmann transport (18 atoms, 9 bands, 550 irreducible k-points): 7 s on 4 vCPUs (AMD EPYC).", "Together these used 26 vCPU-minutes."]}}